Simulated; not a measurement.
{"series": "Pairs of Sc on a site of Hf with a defect on a site of Hf in monoclinic HfO2, at the charge -2", "what_changes": "the partner", "about": "These values are gathered from the members' own records, and the series may have further members that aren't given here. A pair of members is compared in the methods that have both. The methods disagree on it if two put it in opposite orders, each by more than any stated margin, and it's otherwise too close to tell if one is within that margin. Signs are counted likewise. A percentage is null where the mean size is within the margin. Agreement between methods doesn't show that they're right.", "quantities": [{"quantity": "the relaxation volume with the Fermi level tied to the valence band's edge, in Å³", "methods_and_checks": ["Plane-wave PAW DFT, from supercells' stresses, with each method on its own lattice. Against measurements, and as a share of their mean size, HSE06 missed the volumes of 12 dopants in Si, Ge, GaAs and diamond by 20% on average, the pressure shifts of 16 levels in Si, Ge, GaAs and InP by 19%, and the traceless dipoles of 6 defects in Si and diamond by 26%, with every clear sign right. Most of those levels' shifts are largely the band's own. No other host was checked, and so no oxide or nitride."], "members": [{"member": "Lu on a site of Hf", "note": "In the search this pair lay above its separated parts at every Fermi level, so it isn't bound, and would last only while they can't move.", "HSE06": 6.4, "DD-r²SCAN": 7.8, "r²SCAN": 7.3}, {"member": "Sc on a site of Hf", "note": "In the search this pair lay above its separated parts at every Fermi level, so it isn't bound, and would last only while they can't move.", "HSE06": 1.6, "DD-r²SCAN": 3.3, "r²SCAN": 2.8}, {"member": "Si on a site of Hf", "HSE06": 4.7, "DD-r²SCAN": 7.4, "r²SCAN": 6.6}, {"member": "Y on a site of Hf", "note": "In the search this pair lay above its separated parts at every Fermi level, so it isn't bound, and would last only while they can't move.", "HSE06": 8.1, "DD-r²SCAN": 9.7, "r²SCAN": 9.4}], "agreement": {"margin": 0.7, "all methods": {"on_each_member's_sign": {"agree": 4, "disagree": 0}, "on_each_pair's_order": {"agree": 5, "disagree": 0, "too_close_to_tell": 1}}, "DD-r²SCAN against HSE06": {"on_each_member's_sign": {"agree": 4, "disagree": 0}, "on_each_pair's_order": {"agree": 5, "disagree": 0, "too_close_to_tell": 1}, "mean_difference": 1.85, "mean_absolute_difference_as_percent_of_the_mean_size": 35.6, "mean_absolute_difference_in_changes_between_members_as_percent_of_their_mean_size": 18.9}, "r²SCAN against HSE06": {"on_each_member's_sign": {"agree": 4, "disagree": 0}, "on_each_pair's_order": {"agree": 5, "disagree": 0, "too_close_to_tell": 1}, "mean_difference": 1.32, "mean_absolute_difference_as_percent_of_the_mean_size": 25.5, "mean_absolute_difference_in_changes_between_members_as_percent_of_their_mean_size": 14.6}}}]}